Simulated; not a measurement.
{"reaction": "HfF4 + GeH3 → HfF3 + GeH3F", "what": "Abstraction in the gas: GeH3 takes F from Hf.", "about": "One reaction of two uncharged molecules in the gas. The first is a precursor for atomic layer or chemical vapour deposition, a fragment of one or the product of its earlier exchanges, and the other a co-reactant, etchant, by-product or radical that it may meet. Such reactions run where doses overlap, and are only analogues of those on a surface. The reaction was listed by rule, so the same pair may react faster in another way, and its molecules may never have been made. Each is taken as a monomer, though some, such as BH3 and many of Al's, dimerise. Formulas show which atoms are joined, and no multiple bonds.", "method": {"program": "PySCF 2.15.1, in Gaussian basis sets with density fitting. Elements beyond Kr have scalar-relativistic core potentials, and lighter ones no relativity.", "search": "The learned potential OrbMol-v2 searched each molecule's shapes, conformers and spins. It sought the path from random guesses with the bonds half made, and by drawing the free molecules together, and followed each saddle down on both sides. Isomers of one complex are taken to interconvert freely.", "structures": "The lowest few forms of each molecule and the lowest path's saddles were relaxed in ωB97X-D3(BJ), in def2-TZVP with def2-SVP on C and H. So were that path's intermediates, and the reactants' complex and the deepest one where the potential binds them by over 34 kJ/mol, in one whole spin. That functional also gave the harmonic vibrations (by finite differences), the dipoles, the Mayer bond orders and the Hirshfeld charges, whose free atoms are spherical, spin-restricted Hartree–Fock ones.", "energies": "Single points on those structures in def2-TZVPD, with no counterpoise correction. ωB97M-V is the main method, and each molecule has the spin that is lowest in it. Open shells are unrestricted, and so is a singlet saddle, pair's complex or molecule with a partly filled d shell, where ωB97X-D3(BJ) finds that lower. Those states were tested for stability only in that functional, from which the others start. The d⁰ molecules of Cr, Ru and Os were tested too, unless a doubt says otherwise, but are taken as open shells only where all four functionals prefer that by 8 kJ/mol or more, since exact exchange favours it. Other singlet molecules are restricted and untested. r²SCAN has no exact exchange, and usually puts barriers too low. Spin–orbit coupling is left out, but for the levels of free O, OH and halogen atoms, which are from separate first-order PBE0 runs in our DFT code.", "CCSD(T)": "On restricted Hartree–Fock orbitals with a frozen core, in def2-TZVPP, plus MP2's change on going to def2-QZVPP. It isn't extrapolated to a complete basis. Transition metals' outer s and p shells, and the d shells of Ga to Br and In to I, are correlated in these valence bases with no counterpoise correction, which overbinds their saddles and complexes (by up to 26 kJ/mol, or 39%, in a few tests in MP2).", "thermal_terms": "Ideal gases at 1 bar, of rigid rotors with unscaled harmonic vibrations, each in one conformer. The entropy of modes under about 100 cm⁻¹ is damped by Grimme's formula. All the methods share these terms.", "rates": "Transition-state theory from the free reactants over each saddle, with Eckart's tunnelling. That is in series with their meeting, as hard spheres 5 Å across, and with the products' parting, by detailed balance with such a meeting (or for a single product, with its falling apart at kT/h). They're forward rates, in the limit of high pressure, with any complex in a steady state. An error of 10 kJ/mol changes one eightfold at 300 °C. The shared entropies' error can be tenfold too, and isn't in the spread."}, "known_errors": ["Against measurements on small molecules, ωB97M-V missed three of our five marks. Its reaction enthalpies are off by 7 kJ/mol on average (8%) in 27 cases with no transition metal, which passed, and by 20 (24%) in 14 with one, which missed. Its 16 rates of abstraction are off threefold on average, which passed. Its 12 other rates are off twentyfold, and their changes between like cases by 106%, which missed. The worst are its only two of transition metals: Ti(NMe2)4 with NH3 is ten million times too slow, for no known reason, and Fe(CO)4 with H2, which changes spin, 20,000 times too fast. Its 20 activation energies are off by 7 kJ/mol (42%), which missed. In that order CCSD(T), which lacks that Ti case, is off by 6%, 16%, elevenfold, eightfold and 21%. Four more cases have no calculated rate. Nearly all the rates are of silanes and germanes, and none is of Mo, W, Ru, Rh or Ir, nor of an exchange between centres, a silylation, an addition to an oxo or a transfer of O.", "In 47 random cases with a rate, most of them small, a separate search from other random starts gave one over ten times higher in 1 (2%), by 300,000 times, and over ten times lower in 2.", "DFT refines only the potential's lowest saddle for a stage, unless that fails. "], "molecules": {"HfF4": {"spin": "singlet", "reacting_bonds": ["Hf–F 1.90 Å, order 0.98"], "charges_e": ["Hf +1.07"], "dipole_D": 0.01, "symmetry_number": 12}, "GeH3": {"spin": "doublet", "dipole_D": 0.02, "symmetry_number": 3}, "HfF3": {"spin": "doublet", "charges_e": ["Hf +0.85"], "dipole_D": 0.02, "symmetry_number": 6}, "GeH3F": {"spin": "singlet", "reacting_bonds": ["Ge–F 1.75 Å, order 0.92"], "charges_e": ["Ge +0.41"], "dipole_D": 2.18, "symmetry_number": 3}}, "reaction_enthalpy_at_298_K_kJ_mol": {"ωB97M-V": 131.9, "PW6B95-D3(BJ)": 126.0, "PBE0-D3(BJ)": 128.5, "r²SCAN-D4": 134.9, "CCSD(T)": 135.3, "range": "9.3 kJ/mol, 7% of their mean size", "signs": "agree"}, "of_which_zero_point_kJ_mol": 6.8, "reaction_entropy_at_298_K_J_mol_K": 14.1, "ωB97M-V_reaction_free_energy_at_1_bar_kJ_mol": {"100 °C": 127.0, "200 °C": 126.3, "300 °C": 125.7, "400 °C": 125.3}, "paths": [{"whole_spin": "doublet", "tries": 192, "path": "The lowest found. A lower one may exist.", "stages": [{"saddle_between": "the reactants' complex and the products' complex, by descents in DFT", "imaginary_mode_cm-1": "39i", "enthalpy_over_the_free_reactants_at_298_K_kJ_mol": {"ωB97M-V": 90.6, "PW6B95-D3(BJ)": 82.4, "PBE0-D3(BJ)": 84.7, "r²SCAN-D4": 84.8, "CCSD(T)": 92.1, "range": "9.7 kJ/mol, 11% of their mean size", "signs": "agree"}, "of_which_zero_point_kJ_mol": 9.2, "entropy_at_298_K_J_mol_K": -134.0, "parting": ["Hf–F 2.25 Å, order 0.27"], "forming": ["Ge–F 1.83 Å, order 0.65"], "other_bonds_between_the_two": ["Hf–Ge 3.31 Å, order 0.26"], "charge_on_the_first_reactants_atoms_e": -0.31, "spin_on_them": 0.81, "structure_Å": "Hf 0.00 0.00 0.00; F 1.92 0.01 1.16; F 0.06 1.90 0.30; F -1.84 -0.42 -0.30; F 1.00 -1.08 -1.23; Ge 1.60 -0.76 2.79; H 3.00 -0.57 3.39; H 1.25 -2.22 2.53; H 0.53 0.07 3.48"}], "lowest_complexes_found": [{"what": "the reactants' complex", "enthalpy_over_the_free_reactants_at_298_K_kJ_mol": {"ωB97M-V": -10.2, "PW6B95-D3(BJ)": -15.9, "PBE0-D3(BJ)": -14.8, "r²SCAN-D4": -16.2, "range": "6.0 kJ/mol, 42% of their mean size", "signs": "agree"}, "entropy_at_298_K_J_mol_K": -119.2, "parting": ["Hf–F 1.92 Å, order 0.95"], "forming": ["Ge–F 3.26 Å, order 0.00"], "other_bonds_between_the_two": ["Hf–Ge 3.18 Å, order 0.20"], "charge_on_the_first_reactants_atoms_e": -0.17, "spin_on_them": 0.24}]}], "rates": {"°C": [100, 200, 300, 400], "log10_rate_constant_cm3_per_molecule_and_s": {"ωB97M-V": [-27.4, -23.7, -21.6, -20.3], "PW6B95-D3(BJ)": [-26.5, -23.0, -21.0, -19.7], "PBE0-D3(BJ)": [-26.9, -23.2, -21.2, -19.8], "r²SCAN-D4": [-27.8, -23.8, -21.4, -19.9], "CCSD(T)": [-27.8, -24.0, -21.8, -20.4], "range": [1.3, 1.0, 0.8, 0.7]}, "ωB97M-V_log10_chance_per_collision": [-17.8, -14.2, -12.2, -10.9], "ωB97M-V_limited_at_300_°C_by": "a saddle", "ωB97M-V_tunnelling_factor_at_the_highest_saddle": [1.0, 1.0, 1.0, 1.0]}, "doubts": ["An open 5d shell has strong spin–orbit coupling, which is left out, and can move these energies by tens of kJ/mol."], "run_times": ["search over shapes, conformers and spins, with the learned potential OrbMol-v2, 4 runs (4 to 5 atoms): 11 to 16 s each on 4 vCPUs (AMD EPYC, Intel Xeon).", "ωB97X-D3(BJ) relaxations and vibrations, and single points in four functionals, in PySCF (5 atoms): 80 s on 8 vCPUs (AMD EPYC).", "ωB97X-D3(BJ) relaxations and vibrations, and single points in four functionals, in PySCF, 2 runs (4 to 5 atoms): 32 to 65 s each on 4 vCPUs (AMD EPYC, Intel Xeon).", "ωB97X-D3(BJ) relaxations and vibrations, and single points in four functionals, in PySCF (4 atoms): 138 s on 16 vCPUs (AMD EPYC).", "search for a reaction's path, with the learned potential OrbMol-v2, 2 runs (9 atoms): 139 to 273 s each on 16 vCPUs (AMD EPYC).", "ωB97X-D3(BJ) saddle search and vibrations, and single points in four functionals, in PySCF (9 atoms): 3,810 s on 8 vCPUs (AMD EPYC).", "ωB97X-D3(BJ) relaxation of a complex, its vibrations, and single points in four functionals, in PySCF (9 atoms): 562 s on 8 vCPUs (AMD EPYC).", "CCSD(T) in a triple-zeta basis, and MP2 in that and a quadruple-zeta one, in PySCF (9 atoms): 3,147 s on 32 vCPUs (Intel Xeon).", "CCSD(T) in a triple-zeta basis, and MP2 in that and a quadruple-zeta one, in PySCF, 2 runs (4 to 5 atoms): 209 to 447 s each on 8 vCPUs (AMD EPYC).", "CCSD(T) in a triple-zeta basis, and MP2 in that and a quadruple-zeta one, in PySCF, 2 runs (4 to 5 atoms): 47 to 65 s each on 4 vCPUs (AMD EPYC, Intel Xeon)."]}